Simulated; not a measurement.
{"series": "In clusters on TiN(111), with a full layer of F in the places of the next N", "what_changes": "the number of atoms", "about": "These values are gathered from the members' own records, and the series may have further members that aren't given here. A pair of members is compared in the methods that have both. The methods disagree on it if two put it in opposite orders, each by more than any stated margin, and it's otherwise too close to tell if one is within that margin. Signs are counted likewise. A percentage is null where the mean size is within the margin. Agreement between methods doesn't show that they're right.", "quantities": [{"quantity": "binding of the last atom, against a lone adatom, in eV", "methods_and_checks": ["Slab DFT in our DFT code, on the lowest flat and heaped clusters that a search with learned potentials and DFT found. Each semilocal method relaxed those, and any hybrid's or VASP's values are single points. A positive binding is a gain. One that breaks or much stretches a bond of the slab counts as reacted, and is used only where no other was found, or where most clusters react. A cluster is heaped if an atom sits on top of others, or stands over 1.2 Å above one and clearly further from the slab, so an upright one counts. Any other is called flat, and can be tilted, puckered or even three-dimensional. Either may be a saddle. This method missed our own marks against measurements. In r²SCAN+rVV10, dimers' binding on metals had a median error of 47% (0.09 eV; always guessing the measured median gives 34%), too strong in 6 of 14, with the right sign in 10 of 11 changes over 0.1 eV. Lone atoms' binding, nearly all on metals, had a median error of 26% (0.53 eV; always guessing the measured median gives 15%), too strong in 21 of 26, with the right sign in 48 of 62 changes over 0.1 eV. Whether the flat cluster of six is the lower gave the observed wetting in 50 of 59 pairs, and wrongly said 'wets' in 9 and 'does not wet' in 0, while guessing that metals alone are wetted gets 50. No nitride, silica or passivated face was among these. The search can miss a form's lowest cluster, and the slab, its mesh or a sheet's cell can be too small. A search of twice the effort from another seed, on 25 random pairs whose surface mostly stays intact, ended over 0.1 eV lower for 8 of 129 structures and as much higher for 1 (by at most 1.2 eV, or 11% of that one's binding against free atoms). It found 6 forms that the first hadn't, and missed 3. With a denser mesh (and a metal one layer thicker) or a wider sheet, the binding per atom of 12 clusters of four against free atoms moved by at most 0.09 eV (2%). Heaped less flat moved by at most 0.11 eV (10% of its mean size), but for one case whose new search missed the lowest heap, by 2.0 eV."], "members": [{"member": "2 atoms", "r²SCAN+rVV10": 0.32, "RPBE": 0.09, "PBEsol": 0.15}, {"member": "3 atoms", "note": "Its own record lists doubts.", "r²SCAN+rVV10": 0.64, "PBEsol": 0.66}, {"member": "4 atoms", "note": "Its own record lists doubts.", "r²SCAN+rVV10": 1.3, "PBEsol": 1.29}], "agreement": {"margin": 0.05, "all methods": {"on_each_member's_sign": {"agree": 3, "disagree": 0}, "on_each_pair's_order": {"agree": 3, "disagree": 0}}, "PBEsol against r²SCAN+rVV10": {"on_each_member's_sign": {"agree": 3, "disagree": 0}, "on_each_pair's_order": {"agree": 3, "disagree": 0}, "mean_difference": -0.0533, "mean_absolute_difference_as_percent_of_the_mean_size": 8.8, "mean_absolute_difference_in_changes_between_members_as_percent_of_their_mean_size": 19.4}}}, {"quantity": "heaped less flat, for the whole cluster (positive if flat is lower), in eV", "methods_and_checks": ["Slab DFT in our DFT code, on the lowest flat and heaped clusters that a search with learned potentials and DFT found. Each semilocal method relaxed those, and any hybrid's or VASP's values are single points. A positive binding is a gain. One that breaks or much stretches a bond of the slab counts as reacted, and is used only where no other was found, or where most clusters react. A cluster is heaped if an atom sits on top of others, or stands over 1.2 Å above one and clearly further from the slab, so an upright one counts. Any other is called flat, and can be tilted, puckered or even three-dimensional. Either may be a saddle. This method missed our own marks against measurements. In r²SCAN+rVV10, dimers' binding on metals had a median error of 47% (0.09 eV; always guessing the measured median gives 34%), too strong in 6 of 14, with the right sign in 10 of 11 changes over 0.1 eV. Lone atoms' binding, nearly all on metals, had a median error of 26% (0.53 eV; always guessing the measured median gives 15%), too strong in 21 of 26, with the right sign in 48 of 62 changes over 0.1 eV. Whether the flat cluster of six is the lower gave the observed wetting in 50 of 59 pairs, and wrongly said 'wets' in 9 and 'does not wet' in 0, while guessing that metals alone are wetted gets 50. No nitride, silica or passivated face was among these. The search can miss a form's lowest cluster, and the slab, its mesh or a sheet's cell can be too small. A search of twice the effort from another seed, on 25 random pairs whose surface mostly stays intact, ended over 0.1 eV lower for 8 of 129 structures and as much higher for 1 (by at most 1.2 eV, or 11% of that one's binding against free atoms). It found 6 forms that the first hadn't, and missed 3. With a denser mesh (and a metal one layer thicker) or a wider sheet, the binding per atom of 12 clusters of four against free atoms moved by at most 0.09 eV (2%). Heaped less flat moved by at most 0.11 eV (10% of its mean size), but for one case whose new search missed the lowest heap, by 2.0 eV."], "members": [{"member": "3 atoms", "note": "Its own record lists doubts.", "r²SCAN+rVV10": 0.08, "PBEsol": -0.02}, {"member": "4 atoms", "note": "Its own record lists doubts.", "r²SCAN+rVV10": 0.51, "RPBE": 0.39, "PBEsol": 0.37}], "agreement": {"margin": 0.05, "all methods": {"on_each_member's_sign": {"agree": 1, "disagree": 0, "too_close_to_tell": 1}, "on_each_pair's_order": {"agree": 1, "disagree": 0}}, "PBEsol against r²SCAN+rVV10": {"on_each_member's_sign": {"agree": 1, "disagree": 0, "too_close_to_tell": 1}, "on_each_pair's_order": {"agree": 1, "disagree": 0}, "mean_difference": -0.12, "mean_absolute_difference_as_percent_of_the_mean_size": 40.7, "mean_absolute_difference_in_changes_between_members_as_percent_of_their_mean_size": 9.3}}}]}